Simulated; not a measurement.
{"formula": "CuCo4GaSe8", "space_group": "F-43m", "property": "phonon spectrum", "method": {"name": "harmonic phonons by finite displacements in r²SCAN", "program": "The DFT code for the forces and phonopy 4.13 for the interpolation, with our own scripts for the force constants and sums", "known_error": "In our tests of r²SCAN on insulators without moments, the highest optical frequency at Γ, without any longitudinal shift, was typically 1.3% from the measured one (91 crystals) and the entropy at 298 K 1.2% (62), with nine in ten within about 6 and 4%, but one soft polar mode was 30% too low."}, "notes": ["The force constants are from frozen waves at 3 distinct wavevectors, on a superlattice that is at least 14 Å across.", "The LO–TO splitting is from Born charges and ε∞ found by perturbation theory with r²SCAN.", "The sums over the modes are given whether or not the crystal survives to each temperature, and leave out anharmonicity and thermal expansion.", "An instability between the calculated wavevectors could be missed, as could a weak one to a uniform strain.", "The Debye temperature is that of a Debye spectrum with the same mean frequency, and can lie far from the usual one, which rests on the sound waves.", "The dispersion's lines are in the reciprocal axes of the conventional cell, and run from Γ up to the wave that doubles the primitive cell. A point with * is interpolated, which is least sure for the lowest branches, and can make a real mode imaginary. At ζ = 0 the longitudinal modes have their shift for that direction.", "The remaining notes are on the crystal's structure and ground state.", "r²SCAN puts Cu's and Ag's filled d levels too high, so such a compound's gap is typically 0.6 to 1.1 eV too narrow, and can close."], "structure": {"cell": {"a": 10.076}, "sites": [["Cu", "4a", 0, 0, 0], ["Co", "16e", 0.6278, 0.6278, 0.6278], ["Ga", "4c", 0.25, 0.25, 0.25], ["Se", "16e", 0.3888, 0.3888, 0.3888], ["Se", "16e", 0.8617, 0.8617, 0.8617]], "relaxed_in": "r²SCAN", "starting_structure": "a guess, made by putting other elements into another crystal's structure, and relaxing or resizing it with learned potentials"}, "values": {"has_imaginary_modes": false, "highest_frequency_cm-1": 307, "optical_frequencies_at_gamma_cm-1": [107, 107, 107, 117, 117, 117, 120, 120, 120, 156, 156, 156, 168, 168, 187, 187, 187, 192, 192, 213, 213, 213, 231, 247, 248, 248, 248, 264, 264, 270, 270, 270, 287, 287, 287, 301, 306, 306, 306], "frequencies_at_zone_boundary_cm-1": {"L": [61, 61, 85, 85, 107, 114, 114, 117, 132, 134, 145, 149, 149, 153, 153, 167, 170, 170, 183, 183, 189, 189, 202, 207, 207, 216, 234, 246, 246, 259, 263, 264, 264, 267, 267, 275, 275, 286, 296, 301, 301, 307], "X": [82, 82, 90, 90, 115, 115, 118, 121, 138, 138, 142, 143, 148, 151, 155, 155, 171, 177, 179, 182, 189, 189, 202, 205, 205, 213, 234, 246, 246, 261, 262, 262, 263, 264, 268, 269, 280, 280, 296, 296, 298, 298]}, "dispersion_cm-1": {"(ζ, 0, 0)": {"ζ = 0": [0, 0, 0, 107, 107, 107, 117, 117, 117, 120, 120, 121, 156, 156, 156, 168, 168, 187, 187, 187, 192, 192, 213, 213, 213, 231, 247, 248, 248, 250, 264, 264, 270, 270, 270, 287, 287, 288, 301, 306, 306, 306], "ζ = 1/2*": [47, 47, 76, 104, 104, 110, 116, 116, 125, 125, 127, 127, 155, 161, 161, 171, 172, 177, 184, 185, 185, 195, 204, 209, 209, 223, 237, 247, 247, 258, 263, 264, 267, 267, 268, 281, 283, 283, 297, 302, 302, 305], "ζ = 1": [82, 82, 90, 90, 115, 115, 118, 121, 138, 138, 142, 143, 148, 151, 155, 155, 171, 177, 179, 182, 189, 189, 202, 205, 205, 213, 234, 246, 246, 261, 262, 262, 263, 264, 268, 269, 280, 280, 296, 296, 298, 298]}, "(ζ, ζ, 0)": {"ζ = 0": [0, 0, 0, 107, 107, 107, 117, 117, 117, 120, 120, 121, 156, 156, 156, 168, 168, 187, 187, 187, 192, 192, 213, 213, 213, 231, 247, 248, 248, 250, 264, 264, 270, 270, 270, 287, 287, 288, 301, 306, 306, 306], "ζ = 1/2*": [58, 68, 89, 97, 108, 110, 114, 122, 123, 124, 128, 147, 155, 161, 165, 166, 173, 175, 179, 180, 182, 193, 202, 207, 208, 218, 234, 246, 247, 259, 261, 262, 265, 268, 268, 273, 279, 285, 295, 300, 302, 304], "ζ = 1": [82, 82, 90, 90, 115, 115, 118, 121, 138, 138, 142, 143, 148, 151, 155, 155, 171, 177, 179, 182, 189, 189, 202, 205, 205, 213, 234, 246, 246, 261, 262, 262, 263, 264, 268, 269, 280, 280, 296, 296, 298, 298]}, "(ζ, ζ, ζ)": {"ζ = 0": [0, 0, 0, 107, 107, 107, 117, 117, 117, 120, 120, 121, 156, 156, 156, 168, 168, 187, 187, 187, 192, 192, 213, 213, 213, 231, 247, 248, 248, 250, 264, 264, 270, 270, 270, 287, 287, 288, 301, 306, 306, 306], "ζ = 1/4*": [36, 36, 72, 99, 99, 112, 115, 116, 116, 126, 131, 131, 158, 158, 161, 170, 170, 177, 183, 183, 192, 192, 207, 210, 210, 225, 237, 248, 248, 258, 263, 263, 266, 269, 269, 282, 282, 288, 298, 304, 304, 306], "ζ = 1/2": [61, 61, 85, 85, 107, 114, 114, 117, 132, 134, 145, 149, 149, 153, 153, 167, 170, 170, 183, 183, 189, 189, 202, 207, 207, 216, 234, 246, 246, 259, 263, 264, 264, 267, 267, 275, 275, 286, 296, 301, 301, 307]}}, "density_of_states": {"bin_width_cm-1": 20, "percent_of_modes": [0, 0, 1, 3, 5, 10, 7, 8, 11, 8, 9, 3, 7, 16, 8, 5]}, "mean_frequency_cm-1": 195, "mean_frequency_by_element_cm-1": {"Cu": 130, "Co": 244, "Ga": 175, "Se": 181}, "debye_temperature_of_the_mean_frequency_K": 374, "widest_gap_cm-1": 7, "branch_groups": [{"branches": 38, "range_cm-1": [0, 288], "kinetic_energy_percent": {"Se": 61, "Co": 23}}, {"branches": 4, "range_cm-1": [295, 307], "kinetic_energy_percent": {"Co": 77, "Se": 22}}], "zero_point_energy_meV_per_atom": 36.3, "vibrational_free_energy_meV_per_atom": {"50 K": 36, "100 K": 33, "200 K": 18, "298 K": -8, "600 K": -129, "1000 K": -348}, "vibrational_entropy_J_per_K_mol_atoms": {"50 K": 2.0, "100 K": 8.4, "200 K": 20.6, "298 K": 29.4, "600 K": 46.1, "1000 K": 58.7}, "isochoric_heat_capacity_J_per_K_mol_atoms": {"50 K": 5.0, "100 K": 13.7, "200 K": 20.9, "298 K": 23.0, "600 K": 24.4, "1000 K": 24.8}, "isochoric_specific_heat_at_298_K_J_per_g_K": 0.322, "mean_on_site_force_constant_N_per_m": {"Cu": 70, "Co": 223, "Ga": 145, "Se": 170}, "rms_displacement_along_one_axis_at_298_K_Å": {"Cu": 0.097, "Co": 0.068, "Ga": 0.08, "Se": 0.072}, "rms_displacement_along_one_axis_at_0_K_Å": {"Cu": 0.047, "Co": 0.037, "Ga": 0.041, "Se": 0.037}}, "ground_state": {"method": "r²SCAN", "program": "dft", "energy_above_hull_meV_per_atom": 8, "magnetic_order": "none"}, "notes_on_the_results": {"notes": ["The optical frequencies at Γ are without the shift of the longitudinal modes, which takes none above the highest.", "The zone's boundary is listed only where a wave doubles the cell. The softest mode there has 66% of its kinetic energy on Se and 23% on Co, and moves the atoms mostly across the wavevector."]}, "run_times": {"this_property": ["r²SCAN single point (14 atoms, 6×6×6 k-mesh): 27 s on 4 vCPUs (AMD EPYC).", "r²SCAN single point, 24 runs: from 33 s (14 atoms, 6×6×6 k-mesh) to 95 s (28 atoms, 108 k-points) on 16 vCPUs (AMD EPYC), summing to 27 min.", "r²SCAN DFPT permittivity and Born charges with their ground state (14 atoms, 6×6×6 k-mesh, further k-points of its own for the field's response): 29 s on 16 vCPUs (AMD EPYC).", "phonopy, phonon spectrum and thermal properties from given force constants (14 atoms): 3 s on 4 vCPUs (AMD EPYC).", "phonopy, phonon density of states from given force constants (14 atoms): 2 s on 4 vCPUs (AMD EPYC).", "phonopy, phonon dispersion from given force constants (14 atoms): 2 s on 4 vCPUs (AMD EPYC).", "Together these used 7.4 vCPU-hours."]}}